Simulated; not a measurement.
{"property": "nucleation of a metal on a surface: a small cluster, flat against heaped", "metal": "Cu", "atoms": 4, "substrate": "bare RuO₂(110)", "series": ["Cu clusters on bare RuO₂(110), by the number of atoms", "Clusters of 4 atoms on bare RuO₂(110), by the metal", "Clusters of 4 Cu atoms, by the substrate"], "slab": "The slab was cut from the bulk crystal, with 3 trilayers. The lowest is held at the bulk's places. Its cell has 108 atoms. This slab's lowest state is magnetic in r²SCAN+rVV10, and more weakly so in RPBE, which wasn't checked against a measurement.", "method": "Plane-wave PAW DFT, with a dipole correction, a 3×3 k-mesh and 0.15 eV of Gaussian smearing, from which the energies are extrapolated to none. PBEsol (cutoff 510 eV) chose the structures. r²SCAN+rVV10 (570 eV) and RPBE (510 eV) relaxed those again wherever they give a value, with no wider search. All are on r²SCAN+rVV10's lattice. In the DFT code each final energy had a search for lower electronic states with collinear spins, which doesn't try every magnetic order. There is no spin–orbit, zero-point or thermal term, and no vibrations were calculated. The free atom is in each method's lowest state, which needn't be the real atom's.", "search": "The learned potentials PET-MAD-S v1.6.0 and PET-OMat-S v1.0.0 (with D3) and a third one relaxed 450 random, grown and altered starts, and any that split or came within 4.3 Å of its periodic image was dropped. PBEsol at 450 eV on a 2×2 k-mesh shifted off Γ began to relax 14 of their low structures, and went on with 7, of which 4 had the full settings. A potential also chose some of the relaxations' steps, but every structure here ends on DFT's own forces (at most 0.06 eV/Å, or 0.08 in the other relaxed methods). In r²SCAN+rVV10 and RPBE the lone adatom is a lower one, at another site or spin than the one that is printed, from a separate search for its diffusion in the same cell. The clusters had no such search, so that is left out of the agreement on the binding's sign.", "definitions": "A cluster is heaped if an atom sits on top of others, or stands over 1.2 Å above one and clearly further from the slab, so an upright one counts. Any other is called flat, and can be tilted, puckered or even three-dimensional. Either may be a saddle. One under which a bond of the slab has parted counts apart, as reacted. Reactions, alloying and defects weren't searched for. But for their difference, the energies are of the lower of flat and heaped, and a positive binding is a gain.", "known_errors": "This method missed our own marks against measurements. In r²SCAN+rVV10, dimers' binding on metals had a median error of 47% (0.09 eV; always guessing the measured median gives 34%), too strong in 6 of 14, with the right sign in 10 of 11 changes over 0.1 eV. Lone atoms' binding, nearly all on metals, had a median error of 26% (0.53 eV; always guessing the measured median gives 15%), too strong in 21 of 26, with the right sign in 48 of 62 changes over 0.1 eV. Whether the flat cluster of six is the lower gave the observed wetting in 50 of 59 pairs, and wrongly said 'wets' in 9 and 'does not wet' in 0, while guessing that metals alone are wetted gets 50. No nitride, silica or passivated face was among these. A search of twice the effort from another seed, on 25 random pairs of this sort, ended over 0.1 eV lower for 8 of 129 structures and as much higher for 1 (by at most 1.2 eV, or 11% of that one's binding against free atoms). It found 6 forms that the first hadn't, and missed 3. With a denser mesh (and a metal one layer thicker) or a wider sheet, the binding per atom of 12 clusters of four against free atoms moved by at most 0.09 eV (2%). Heaped less flat moved by at most 0.11 eV (10% of its mean size), but for one case whose new search missed the lowest heap, by 2.0 eV.", "doubts": ["Some of these results are doubtful; see the notes after them."], "energies_eV": {"heaped less flat, for the whole cluster (positive if flat is lower)": {"PBEsol": 0.85, "r²SCAN+rVV10": 0.83, "RPBE": 0.56}, "binding per atom, against lone adatoms": {"PBEsol": 0.89, "r²SCAN+rVV10": 0.78, "RPBE": 0.67}, "binding of the last atom, against a lone adatom": {"PBEsol": 1.45, "r²SCAN+rVV10": 1.28, "RPBE": 0.95}, "energy per atom over the bulk metal": {"PBEsol": 0.73, "r²SCAN+rVV10": 0.73, "RPBE": 0.61}, "binding per atom, against free atoms": {"PBEsol": 3.35, "r²SCAN+rVV10": 3.41, "RPBE": 2.43}, "binding against two clusters, of 2 and 2 atoms": {"PBEsol": 0.61, "r²SCAN+rVV10": 0.77, "RPBE": 0.28}}, "agreement_on_the_sign": {"heaped less flat, for the whole cluster (positive if flat is lower)": "all 3 methods agree"}, "structures_in_PBEsol": {"surface_cell_ang": [[11.25, 0.0], [-4.16, 10.45]], "flat": {"shape": "planar", "raised_atoms": 0, "distances_between_neighbours_ang": [2.37, 2.39, 2.44, 2.44], "each_atom's_nearest_in_the_slab_ang": ["O 1.92", "O 1.90", "O 1.90", "O 1.91"], "heights_over_the_clean_slab's_highest_atom_but_H_ang": [0.91, 0.95, 0.95, 0.91], "largest_move_of_a_slab_atom_but_H_ang": 0.33, "bader_charge_e": 1.35, "atoms'_Hirshfeld_moments_muB": [0.0, 0.0, 0.0, 0.0], "moment_of_the_cell_muB": 3.6, "work_function_eV": 4.87, "binding_within_the_cluster_lifted_off_and_frozen_eV": 6.09, "binding_of_that_frozen_cluster_to_the_slab_eV": 7.31, "distance_to_its_periodic_image_ang": 7.9, "atoms_from_its_middle_ang": ["Cu -1.67 -0.31 -0.02", "Cu 1.67 0.29 0.02", "Cu 0.35 -1.67 0.02", "Cu -0.34 1.68 -0.02"], "nearest_slab_atoms_ang": ["O -0.36 -3.27 -0.72", "O 2.90 1.54 -0.72", "O 0.35 3.28 -0.82", "O -2.91 -1.54 -0.82", "Ru -1.32 0.89 -2.23", "O -0.68 -0.99 -2.27", "O 0.67 1.00 -2.27", "Ru 1.29 -0.88 -2.23", "O 1.92 -2.74 -2.09", "O -1.95 2.76 -2.10", "O 3.25 -0.77 -2.09", "O -3.28 0.79 -2.10", "Ru -1.74 -2.60 -2.04", "Ru 1.77 2.57 -2.04", "Ru 0.76 -4.31 -2.00", "Ru 4.28 0.89 -2.00", "Ru -0.83 4.35 -2.02", "Ru -4.34 -0.84 -2.02"]}, "heaped": {"shape": "three-dimensional", "raised_atoms": 1, "distances_between_neighbours_ang": [2.29, 2.35, 2.35, 2.41, 2.47, 2.58], "each_atom's_nearest_in_the_slab_ang": ["O 4.01", "O 1.86", "O 1.92", "O 1.85"], "heights_over_the_clean_slab's_highest_atom_but_H_ang": [2.71, 0.96, 0.73, 1.01], "largest_move_of_a_slab_atom_but_H_ang": 0.3, "bader_charge_e": 1.22, "atoms'_Hirshfeld_moments_muB": [0.0, 0.0, 0.0, 0.0], "moment_of_the_cell_muB": 3.5, "work_function_eV": 4.39, "binding_within_the_cluster_lifted_off_and_frozen_eV": 6.21, "binding_of_that_frozen_cluster_to_the_slab_eV": 6.35, "distance_to_its_periodic_image_ang": 9.0, "atoms_from_its_middle_ang": ["Cu -0.09 -0.23 1.35", "Cu 1.47 -0.02 -0.39", "Cu -0.86 -1.09 -0.62", "Cu -0.52 1.34 -0.35"], "nearest_slab_atoms_ang": ["O 0.11 2.85 -1.20", "O 2.71 1.08 -1.25", "O -0.91 -1.46 -2.51", "O -3.14 -2.07 -1.15", "O 0.45 0.55 -2.70", "Ru 1.09 -1.34 -2.63", "Ru -1.54 0.46 -2.65", "O -2.16 2.30 -2.54", "O -0.73 -3.89 -1.35", "O 3.04 -1.24 -2.53", "Ru -2.08 -3.08 -2.45", "Ru 1.52 2.14 -2.49", "Ru -1.04 3.88 -2.45", "Ru 4.13 0.37 -2.45"]}}, "lone_adatom": {"binding_against_the_free_atom_eV": {"PBEsol": 2.47, "r²SCAN+rVV10": 2.63, "RPBE": 1.76}, "in_PBEsol": {"each_atom's_nearest_in_the_slab_ang": ["O 1.84"], "heights_over_the_clean_slab's_highest_atom_but_H_ang": [0.92], "largest_move_of_a_slab_atom_but_H_ang": 0.25, "bader_charge_e": 0.5, "atoms'_Hirshfeld_moments_muB": [0.0], "moment_of_the_cell_muB": 4.5, "work_function_eV": 4.99}}, "free_atom's_unpaired_electrons": {"PBEsol": 1.0, "r²SCAN+rVV10": 1.0, "RPBE": 1.0}, "bulk_metal_cohesive_energy_eV": {"PBEsol": 4.08, "r²SCAN+rVV10": 4.14, "RPBE": 3.04}, "clean_slab_in_PBEsol": {"work_function_eV": 5.39}, "other_runs": "Those of the lone adatom, the clean slab and the other references are in this pair's record of two atoms, and each smaller cluster's in its own.", "notes_on_the_results": {"doubts": ["The clean slab is magnetic in PBEsol, r²SCAN+rVV10 and RPBE, which may be an artefact, and the energies there include whatever of that magnetism the metal quenches."]}, "run_times": ["relaxations with a learned potential, and not DFT, 5 runs (112 atoms): 1 to 29 s each on one shared H100.", "search for a cluster's structures on the learned potential PET-MAD-S v1.6.0 (112 atoms): 606 s on 8 vCPUs (Intel Xeon).", "search for a cluster's structures on the learned potential PET-OMat-S v1.0.0 (112 atoms): 952 s on 8 vCPUs (AMD EPYC).", "PBEsol points of a first look at a cluster, in the DFT code, 5 runs (112 atoms): 101 to 282 s each on 16 vCPUs (AMD EPYC, Intel Xeon).", "PBEsol points of a first look at a cluster (first steps chosen on PET-OMat-S v1.0.0, corrected to them), in the DFT code, 5 runs (112 atoms): 99 to 185 s each on 16 vCPUs (AMD EPYC, Intel Xeon).", "PBEsol points of a first look at a cluster (first steps chosen on PET-MAD-S v1.6.0, corrected to them), in the DFT code, 4 runs (112 atoms): 119 to 356 s each on 16 vCPUs (AMD EPYC, Intel Xeon).", "PBEsol points that relax a cluster, in the DFT code, 3 runs (112 atoms): 287 to 897 s each on 16 vCPUs (Intel Xeon).", "PBEsol points that relax a cluster (first steps chosen on PET-MAD-S v1.6.0, corrected to them), in the DFT code, 2 runs (112 atoms): 331 to 1,139 s each on 16 vCPUs (AMD EPYC, Intel Xeon).", "PBEsol points that relax a cluster, with the search for lower states, in the DFT code, 4 runs (112 atoms): 658 to 2,140 s each on 32 vCPUs (AMD EPYC, Intel Xeon).", "PBEsol points that relax a cluster, with the search for lower states (first steps chosen on PET-OMat-S v1.0.0, corrected to them), in the DFT code (112 atoms): 617 s on 32 vCPUs (AMD EPYC).", "r²SCAN+rVV10 points that relax a cluster, with the search for lower states, in the DFT code, 2 runs (112 atoms): 756 to 4,062 s each on 32 vCPUs (AMD EPYC, Intel Xeon).", "RPBE points that relax a cluster, with the search for lower states, in the DFT code, 2 runs (112 atoms): 770 to 1,942 s each on 32 vCPUs (AMD EPYC).", "PBEsol single points of a cluster lifted off its slab, with the search for lower states, in the DFT code, 2 runs (4 atoms): 39 to 77 s each on 8 vCPUs (AMD EPYC, Intel Xeon)."]}